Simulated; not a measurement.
{"formula": "BaSrSiO4", "space_group": "P2_12_12_1", "property": "dielectric response", "method": {"name": "r²SCAN perturbation theory, at 0 K", "program": "dft", "known_error": "In our tests against measurements, in r²SCAN, electronic permittivities of main-group and closed-shell compounds were typically 4% too high (65 crystals), and static ones under 20 were 4% off (85, mostly measured at room temperature)."}, "notes": ["The indices and the reflectance, at normal incidence, hold well below the gap and above the vibrations, and the polarisability is by Clausius and Mossotti's relation. A single permittivity is a mean over directions, and the single index and the reflectance follow from the mean electronic permittivity. The principal indices are listed lowest first, and the birefringence is their spread.", "Tensors have x along a and y in the plane of a and b, and a Born tensor is that of the atom at its site's listed position, with a row for each direction of the field. An element's sites are numbered in the structure's order.", "The listed frequencies are harmonic, at Γ and transverse, with each degenerate set given once. Stability away from Γ wasn't calculated.", "The static permittivity is for a cell that keeps its shape, so it leaves out any part from a piezoelectric strain.", "The remaining notes are on the crystal's structure and ground state.", "The gap in r²SCAN is typically 20 to 30% too narrow, by our tests."], "structure": {"cell": {"a": 5.754, "b": 7.335, "c": 9.818}, "sites": [["Ba", "4a", 0.0119, 0.0877, 0.4147], ["Sr", "4a", 0.0152, 0.2508, 0.8031], ["Si", "4a", 0.0152, 0.5261, 0.419], ["O", "4a", 0.0072, 0.4335, 0.5717], ["O", "4a", 0.0622, 0.7434, 0.4304], ["O", "4a", 0.228, 0.9759, 0.1593], ["O", "4a", 0.2345, 0.4371, 0.3357]], "relaxed_in": "r²SCAN", "starting_structure": "a guess, made by putting other elements into another crystal's structure, and relaxing or resizing it with learned potentials"}, "values": {"static_permittivity": 13.1, "electronic_permittivity": 3.24, "ionic_permittivity": 9.89, "refractive_index": 1.8, "principal_refractive_indices": [1.788, 1.793, 1.818], "birefringence": 0.03, "reflectance_below_the_gap": 0.082, "electronic_polarisability_Å3_per_formula_unit": 10.6, "static_permittivity_tensor": [[14.5, 0, 0], [0, 11.4, 0], [0, 0, 13.5]], "electronic_permittivity_tensor": [[3.2, 0, 0], [0, 3.3, 0], [0, 0, 3.21]], "born_charges_e": [{"site": "Ba", "mean": 2.72, "tensor": [[2.64, -0.02, 0], [-0.05, 2.95, 0.02], [-0.01, 0.07, 2.58]]}, {"site": "Sr", "mean": 2.54, "tensor": [[2.47, 0.01, 0.05], [0.03, 2.53, 0.01], [0.08, 0.04, 2.63]]}, {"site": "Si", "mean": 2.85, "tensor": [[2.86, 0.06, -0.01], [0.06, 2.99, 0.04], [-0.01, 0.01, 2.7]]}, {"site": "O1", "mean": -2.05, "tensor": [[-1.91, 0.01, 0.04], [0, -1.92, 0.25], [0.03, 0.21, -2.32]]}, {"site": "O2", "mean": -2.01, "tensor": [[-1.55, -0.11, 0.1], [-0.08, -2.87, -0.07], [0.11, -0.05, -1.62]]}, {"site": "O3", "mean": -2.02, "tensor": [[-2.31, 0.15, -0.24], [0.13, -1.73, 0.05], [-0.23, -0.01, -2.01]]}, {"site": "O4", "mean": -2.03, "tensor": [[-2.19, 0.24, 0.28], [0.23, -1.96, -0.14], [0.29, -0.09, -1.95]]}], "infrared_active_frequencies_cm-1": [74, 84, 85, 86, 99, 100, 111, 117, 121, 122, 124, 130, 134, 136, 149, 150, 160, 161, 164, 173, 174, 178, 181, 183, 188, 189, 199, 208, 209, 219, 227, 238, 253, 343, 353, 364, 384, 385, 394, 481, 486, 487, 498, 504, 505, 516, 518, 533, 827, 831, 833, 875, 882, 885, 887, 890, 931, 942, 947, 950], "permittivity_that_each_adds": [0.03, 0.01, 0.13, 0.03, 0.0, 0.26, 0.39, 0.0, 0.76, 0.78, 0.0, 0.76, 0.05, 0.0, 0.01, 0.09, 0.19, 0.02, 0.22, 1.1, 0.1, 0.86, 1.38, 0.04, 0.2, 0.38, 0.91, 0.0, 0.33, 0.0, 0.02, 0.02, 0.02, 0.0, 0.0, 0.0, 0.0, 0.0, 0.0, 0.09, 0.05, 0.06, 0.03, 0.0, 0.01, 0.03, 0.01, 0.01, 0.01, 0.01, 0.01, 0.1, 0.03, 0.08, 0.04, 0.07, 0.14, 0.0, 0.0, 0.0], "other_optical_frequencies_cm-1": [68, 75, 84, 107, 119, 125, 136, 150, 162, 201, 206, 216, 336, 359, 476, 495, 523, 833, 867, 885, 936], "highest_polar_longitudinal_frequency_cm-1": 1005}, "ground_state": {"method": "r²SCAN", "program": "dft", "energy_above_hull_meV_per_atom": 0, "magnetic_order": "none"}, "notes_on_the_results": {"notes": ["Of the 9.89 that the ions add to the mean permittivity, 1.38 comes from the vibration at 181 cm⁻¹ (kinetic energy 64% O, 18% Sr and 11% Si), 1.10 from that at 173 cm⁻¹ (49% Sr and 41% O) and 0.91 from that at 199 cm⁻¹ (71% O, 12% Si and 10% Ba). The lowest vibration that adds 0.1 or more is at 85 cm⁻¹ (78% Ba and 13% Sr), and adds 0.13. The polar vibrations' mean frequency, weighted by what each adds and taken over inverse squares, is 154 cm⁻¹.", "The lowest optical vibration's kinetic energy is 54% Ba and 33% O, and the highest one's 54% O and 46% Si."]}, "run_times": {"this_property": ["r²SCAN DFPT Γ-point phonons, permittivity and Born charges with their ground state (28 atoms, 24 k-points, further k-points of its own for the field's response): 99 s on 16 vCPUs (Intel Xeon)."]}}